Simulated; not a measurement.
{"property": "ideal shear strength", "host": "NbAl3", "host_structure": "D0₂₂", "load": "shear on (0 0 1) along [0 1 0]", "hydrostatic_pressure_GPa": 4, "series": ["The ideal strength of D0₂₂ NbAl3 in shear on (0 0 1) along [0 1 0], by pressure"], "definition": "The crystal's (0 0 1) planes, whose normal is z, are sheared evenly towards [0 1 0], which is x, with its atoms and the other five stresses relaxed. The pressure, which is negative in tension, is applied first and kept. Strains are from that state, and stresses are beyond it. The ideal strength is the first peak of the true stress against the engineering strain, along a path that keeps the cell's periodicity and the symmetry that the load leaves. It is an upper bound for a crystal with no defects, and real ones usually fail far below it.", "method": "r²SCAN, PBEsol and RPBE each relaxed the crystal and followed its own path, in VASP 6.6.1 (a patched build), in a cell of 4 atoms with 3,087 k-points and Methfessel–Paxton smearing of 0.2 eV. All values are from plane waves to 600 eV and the PAW datasets Nb_sv_GW and Al. Stresses were corrected for the basis's Pulay stress. An optimiser of ours relaxed whatever the load's symmetry leaves free, until what was left should change the stress by about 1% or 0.02 GPa, though a point, even the peak, can be some 6% high where the crystal is about to give way. The highest point was then nudged, within that symmetry, and relaxed again more tightly. A fall of under 2% or 0.12 GPa isn't counted as a peak. The peak is the highest calculated point, so its strain can be off by half a step, and its stress can be about 2% low. The runs had no spin, and at the highest stress a start from parallel moments found no lower state. r²SCAN's path was tested near its highest stress, and further back if it was unstable there. The test took the phonons by finite displacements (Phonopy), at the 8 wavevectors of a supercell of 32 atoms with 128 k-points, and long waves in every direction from the elastic constants under that stress. It misses instabilities at other wavevectors, and any that has healed by that strain. Wavevectors are in the conventional cell's reciprocal vectors. There is no spin–orbit coupling, zero-point motion or temperature.", "known_errors": "Values of this sort haven't been checked against measurements. In a sample of cases, a finer k-mesh with less smearing moved most peaks by under 1%, but several metals' by up to 7%. Where a curve pauses, the mesh can also decide whether that pause counts as the first peak, and so change the value severalfold. Single points in a second code, our DFT code, on the same structures gave most peak stresses within 2%, and all over 1 GPa within 6%. A metal's first slope is less certain than its peak. ", "peak_stress_GPa": {"r2SCAN": 23.7, "PBEsol": 21.8, "RPBE": 20.0}, "agreement": "The methods span 3.7 GPa, or 17% of their mean size.", "strain_at_the_peak_percent": {"r2SCAN": 31.5, "PBEsol": 31.5, "RPBE": 31.5}, "how_the_path_ends": {"r2SCAN, PBEsol and RPBE": "The stress passes through a smooth peak."}, "earlier_instability": "In r²SCAN the path becomes unstable at about 24.3% strain and 22.1 GPa, which is 93% of its highest stress, by a soft phonon at q = (0.5, 0.5, 0). Beyond that the crystal would leave this path. It may fail there, or turn into a less symmetric form that carries more, which wasn't followed.", "unstrained_crystal": {"space_group": "I4/mmm (139)", "conventional_cell_to_which_the_indices_refer": {"r2SCAN": {"a_ang": 3.798, "c_ang": 8.488}, "PBEsol": {"a_ang": 3.79, "c_ang": 8.485}, "RPBE": {"a_ang": 3.836, "c_ang": 8.584}}, "structure_r2SCAN": {"cell_ang": [[1.899, 1.899, 4.244], [-1.899, -1.899, 4.244], [1.899, -1.899, -4.244]], "atoms_ang": ["Nb 0.000 0.000 0.000", "Al 0.000 0.000 4.244", "Al 1.899 0.000 2.122", "Al 0.000 -1.899 2.122"]}}, "path_r2SCAN": {"columns": ["strain_percent", "stress_GPa", "enthalpy_meV_per_atom", "volume_change_percent", "strain_along_z_percent", "the_Nb–Al_bond_that_stretches_most_ang"], "rows": ["0.0 | 0.0 | 0.0 | 0.0 | 0.0 | 2.848", "1.4 | 1.77 | 1.2 | 0.0 | 0.0 | 2.869", "3.5 | 4.38 | 7.4 | 0.1 | 0.1 | 2.904", "7.0 | 8.57 | 29.0 | 0.4 | 0.4 | 2.966", "10.5 | 12.4 | 64.0 | 0.9 | 0.9 | 3.035", "14.0 | 15.8 | 110.9 | 1.6 | 1.6 | 3.111", "17.5 | 18.6 | 167.4 | 2.4 | 2.4 | 3.193", "21.0 | 20.6 | 231.3 | 3.3 | 3.4 | 3.276", "24.5 | 22.2 | 300.3 | 4.3 | 4.5 | 3.364", "28.0 | 23.2 | 372.4 | 5.4 | 5.6 | 3.456", "31.5 | 23.7 | 445.8 | 6.5 | 6.7 | 3.553", "35.0 | 23.4 | 518.0 | 7.7 | 7.9 | 3.653"]}, "tests_of_stability_r2SCAN": {"columns": ["strain_percent", "lowest_phonon", "stiffness_of_the_softest_long_wave_GPa"], "rows": ["17.5 | 2.94 THz at q = (0.5, 0.5, 0) | 43.4", "24.5 | 0.56i THz at q = (0.5, 0.5, 0) | 19.2", "28.0 | 2.03i THz at q = (0.5, 0.5, 0) | 9.0"]}, "path_PBEsol_strain_percent_and_stress_GPa": "0.0 0.0; 1.4 1.67; 3.5 4.16; 7.0 8.12; 10.5 11.7; 14.0 14.9; 17.5 17.4; 21.0 19.3; 24.5 20.7; 28.0 21.5; 31.5 21.8; 35.0 21.2", "path_RPBE_strain_percent_and_stress_GPa": "0.0 0.0; 1.4 1.55; 3.5 3.83; 7.0 7.49; 10.5 10.8; 14.0 13.7; 17.5 16.0; 21.0 17.8; 24.5 19.0; 28.0 19.8; 31.5 20.0; 35.0 19.6", "at_the_highest_stress_r2SCAN": {"space_group": "C2/m (12)", "stresses_xx_yy_zz_yz_xz_xy_GPa_tension_positive": [-0.01, 0.02, 0.01, 0.0, 23.7, 0.0], "bonds_in_the_cell_with_their_lengths_unstrained_and_here_ang": ["2 Nb–Al: 2.85 to 3.55", "2 Al–Al: 2.85 to 3.40", "4 Al–Al: 2.85 to 3.03", "4 Nb–Al: 2.85 to 2.94", "2 Al–Al: 2.69 to 2.77", "4 Nb–Al: 2.69 to 2.69", "2 Al–Al: 2.69 to 2.60", "2 Nb–Al: 2.85 to 2.63", "2 Al–Al: 2.85 to 2.60"], "structure": {"cell_ang": [[3.308, 1.826, 4.53], [-0.634, -1.826, 4.53], [0.634, -1.826, -4.53]], "atoms_ang": ["Nb 0.000 0.000 0.000", "Al 1.337 0.000 4.530", "Al 2.697 0.000 2.313", "Al 0.611 -1.826 2.217"]}}, "run_times": ["r²SCAN relaxation of the crystal, in VASP, 2 runs (4 atoms): 376 to 722 s each on 16 vCPUs (Intel Xeon).", "r²SCAN relaxations along the path, in VASP, 4 runs (4 atoms): 753 to 1,576 s each on 16 vCPUs (AMD EPYC, Intel Xeon).", "r²SCAN single point at the peak, and a trial of moments, in VASP (4 atoms): 1,044 s on 16 vCPUs (AMD EPYC).", "r²SCAN phonons and stiffness of the unstrained crystal, in VASP (32 atoms): 5,126 s on 32 vCPUs (AMD EPYC).", "r²SCAN phonons and stiffness of the strained crystal, in VASP, 3 runs (32 atoms): 7,810 to 10,235 s each on 32 vCPUs (AMD EPYC, Intel Xeon).", "PBEsol relaxation of the crystal, in VASP (4 atoms): 126 s on 16 vCPUs (AMD EPYC).", "PBEsol relaxations along the path, in VASP (4 atoms): 987 s on 16 vCPUs (AMD EPYC).", "RPBE relaxation of the crystal, in VASP (4 atoms): 78 s on 16 vCPUs (AMD EPYC).", "RPBE relaxations along the path, in VASP, 2 runs (4 atoms): 245 to 1,296 s each on 16 vCPUs (AMD EPYC)."]}